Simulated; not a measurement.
{"formula": "Bi2RuO6", "space_group": "C2/m", "property": "lattice thermal conductivity", "of": {"temperature_K": 300}, "method": {"name": "harmonic phonons by finite displacements in r²SCAN", "program": "Our DFT code for the forces and phonopy 4.13 for the interpolation, with our own scripts for the force constants and sums", "known_error": "In our tests of r²SCAN, 11 of 136 crystals with a measured structure had an imaginary mode, and in 7 crystals whose lowest mode was at 20i to 73i cm⁻¹, VASP's lay within 9 cm⁻¹ of it."}, "notes": ["Its magnetic state has less symmetry than its space group, as has any distortion that comes with it, which can split modes, and where it makes two kinds of one named point, the softer is listed.", "Wavevectors q are in the reciprocal axes of the conventional cell.", "The vibrations are calculated without spin–orbit coupling, which can shift them with such heavy atoms.", "The remaining notes are on the crystal's structure and ground state.", "The magnetic orders were compared without spin–orbit coupling, which is strong on Ru, and can change which is lowest.", "r²SCAN can choose the wrong magnetic order, or give one to a crystal that really has none."], "caution": "The crystal's structure or ground state is in some doubt; see the notes after the results.", "structure": {"cell": {"a": 15.847, "b": 3.809, "c": 8.065, "beta": 102.05}, "sites": [["Bi", "4i", 0.1628, 0, 0.0709], ["Bi", "4i", 0.1771, 0, 0.6066], ["Ru", "4i", 0.4977, 0, 0.2951], ["O", "4i", 0.0045, 0, 0.7016], ["O", "4i", 0.2312, 0, 0.3635], ["O", "4i", 0.2549, 0, 0.8827], ["O", "4i", 0.3887, 0, 0.1691], ["O", "4i", 0.4258, 0, 0.8362], ["O", "4i", 0.4222, 0, 0.4892]], "relaxed_in": "r²SCAN", "starting_structure": "a guess, made by putting other elements into another crystal's structure, and relaxing or resizing it with learned potentials"}, "values": {"conductivity_W_per_m_K": null}, "ground_state": {"method": "r²SCAN", "program": "our DFT code", "energy_above_hull_meV_per_atom": 0, "magnetic_order": "antiferromagnetic"}, "notes_on_the_results": {"notes": ["No conductivity was calculated, since the Boltzmann equation needs every phonon to be real.", "There are imaginary modes at 4 of the 8 wavevectors that were calculated. The lowest calculated mode is 60i cm⁻¹ at q = (1/2, 1/2, 0). It has 88% of its kinetic energy on O and 12% on Bi. O moves furthest. So the crystal would distort at 0 K, unless zero-point motion prevents it. Heat can make such a structure stable, which harmonic phonons can't show.", "The remaining notes are on the crystal's structure and ground state.", "The ground state's band edges weren't searched for again with spin–orbit coupling, so its gap with that may be too wide.", "Without a U, the gap in r²SCAN of a compound with moments on an open d shell can be several times too narrow."]}, "run_times": {"this_property": ["Our DFT code, r²SCAN single point, 244 runs (spin-polarised): from 74 s (36 atoms, 144 k-points) to 7.9 min (72 atoms, 72 k-points) on 16 vCPUs, summing to 16 h.", "Our DFT code, PBEsol+U single point, 4 runs (36 atoms, spin-polarised): from 10 s (3×3×3 k-mesh) to 31 s (100 k-points) on 16 vCPUs (AMD EPYC), summing to 83 s.", "Our DFT code, PBEsol+U search for the lowest filling of the orbitals (36 atoms, 8 k-points, spin-polarised, light settings): 14 s on 4 vCPUs (AMD EPYC).", "Our DFT code, PBEsol+U relaxation (36 atoms, 48 k-points, spin-polarised, 8 steps): 53 s on 16 vCPUs (AMD EPYC).", "Our DFT code, PBEsol+U single point with band energies, 3 runs (36 atoms, 100 k-points, spin-polarised): from 49 s (bands at 45 k-points) to 1.9 min (bands at 177 k-points) on 16 vCPUs (AMD EPYC), summing to 4.0 min.", "phonopy, phonon spectrum and thermal properties from given force constants (18 atoms): 2 s on 4 vCPUs (AMD EPYC).", "phonopy, phonon density of states from given force constants (18 atoms): 2 s on 4 vCPUs (AMD EPYC).", "Together these used 261 vCPU-hours."]}}